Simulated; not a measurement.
{"material": "Pnma Ru₂Si(001) on P6₃/m Si₃N₄(10-10)", "family": "metals on semiconductors and insulators", "design": {"substrate": "Si3N4", "film": "Ru2Si", "fit": 1}, "method": "One abrupt interface between two stoichiometric slabs in vacuum, at 0 K, with the film strained to the substrate. Indices are on the axes of each space group's standard setting. Each crystal was relaxed beforehand in r²SCAN+rVV10 in VASP. The learned potential PET-MAD ranked its faces and endings, and with D3 chose the arrangement, and but for magnetic metals and some other magnets set the film's thinning and inner displacements and each slab's far face, which DFT holds as they are. r²SCAN+rVV10 in our DFT code (PAW, 480 eV, dipole correction) relaxed up to 6 Å on each side of the interface, and the same atoms of each slab alone, for up to three pairs of endings. The values are those of the pair with the highest work of separation less the cost of its two cuts, which is the potential's less what the bare slabs gain in DFT. Band edges are those of the unstrained bulk crystals in HSE06, plus any spin–orbit shift from r²SCAN in VASP, lined up by the atoms' potentials in each slab's middle, and followed to the interface along any field there.", "check_against_measurements": {"summary": "The barriers were compared with published measurements on 249 pairs, whatever face was measured and with a pair's two barriers related by its measured gap, and were 0.45 eV off for electrons and 0.53 for holes (root mean square), with the largest misses on wide gaps. Their differences between two substrates under one metal beat predicting none, though for electrons only narrowly without the gaps of over 5 eV, but those between two metals on one substrate didn't: they were 0.44 eV off against 0.38, though 70% of those measured at 0.2 eV or more had the right sign. The works were compared with those of 62 pairs, mostly from liquid drops on ceramics or glass and then raised by 28% (the median by which the solid metals' calculated surface energies exceed their liquids' measured surface tensions), and were 0.76 J/m² too high on average, most of all on nitrides, SiC and diamond, and their differences were worse than predicting none (1.04 against 0.54 J/m²). The dipole is unchecked. Where two metals' barriers were calculated to differ by 0.65 eV or more, the measured difference was typically a third of that, so a ranking of metals is the calculation's, and may not hold in real contacts. The 25 electron barriers that were calculated at 0.6 eV or less, with 1.5 eV or more for holes, were 0.5 eV too low on average. About a fifth of the library was added after this comparison: most of its magnets, ordered alloys and semimetals, every crystal of over 24 atoms, and those with Pr, Nd or a noble gas. Eleven electron barriers with those metals, seven of them Cr's, were then 0.77 eV off, or 0.43 without Cr on BN, which was 2.2 eV too low. Three more were stopped unfinished.", "properties": {"electron barrier": {"bar": "missed, with an error in a change of substrate of 0.63 eV, against a bar of 0.40 and 1.31 for predicting no change", "least_change_taken_as_resolved": "0.65 eV"}, "hole barrier": {"bar": "missed, with an error in a change of substrate of 0.80 eV, against a bar of 0.40 and 1.71 for predicting no change", "least_change_taken_as_resolved": "0.8 eV"}}, "failed": {"a barrier's change between two metals on one substrate": "an error of 0.44 eV, against a bar of 0.40 and 0.38 for predicting no change", "work of separation": "an error in a change of 1.04 J/m², against a bar of 0.45 and 0.54 for predicting no change"}}, "known_limit": "Against measurements of liquid metals on crystals with a gap, this method's works of separation did worse than predicting no change. They are those of ideal, clean faces, and can be many times the measured ones, above all on diamond, SiC and nitrides.", "warnings": ["Nothing tests how far the two crystals would react in time, or whether this interface could be grown. Other faces, endings or oxygen contents can give very different values."], "caution": "Some of these results are doubtful; see the notes after them.", "substrate": {"formula": "Si3N4", "space_group": "P6_3/m", "lattice_lengths_A": [7.597, 7.597, 2.903], "face": "(10-10)", "cells_in_the_ending": 1, "outer_planes_before_relaxing": "Si, N₃ at 0.6 Å, Si at 1.1 Å, Si at 1.5 Å", "on_the_relaxed_bare_face": "each element's outermost atom lies at a depth of 0.0 Å for N and 0.1 Å for Si", "hse06_gap_eV": 5.79, "r2scan_rvv10_gap_without_spin_orbit_coupling_eV": 4.97, "spin_orbit_coupling_included": false, "bare_ionisation_energy_eV": 7.59, "bare_electron_affinity_eV": 1.8}, "film": {"formula": "Ru2Si", "space_group": "Pnma", "lattice_lengths_A": [5.26, 4.004, 7.383], "face": "(001)", "cells_in_the_ending": 1, "outer_planes_before_relaxing": "RuSi, Ru at 1.1 Å, Ru at 1.6 Å, RuSi at 2.6 Å", "on_the_relaxed_bare_face": "each element's outermost atom lies at a depth of 0.0 Å for Ru and 0.1 Å for Si", "note": "The lattice lengths are the unstrained crystal's, and the bare levels the strained film's.", "bare_work_function_eV": 4.66}, "fit": "4 cells of Ru₂Si(001) on 4 of Si₃N₄(10-10), with [010] along [1-213], in 88.2 Å² and 264 atoms; the film is strained by +3.2% and +1.5% in the plane and −2.1% along its normal", "values": {"electron_barrier_eV": 3.82, "hole_barrier_eV": 1.97, "work_of_separation_J_per_m2": 2.54, "shortest_distance_across_A": 1.84, "interface_dipole_eV": -0.95}, "standard_errors": {}, "definitions": {"electron_barrier_eV": "The substrate's conduction edge less the Fermi level.", "hole_barrier_eV": "The Fermi level less the substrate's valence edge.", "work_of_separation_J_per_m2": "The energy to part the interface into two relaxed slabs, with the film still strained.", "shortest_distance_across_A": "The shortest distance between an atom of the substrate and one of the film.", "interface_dipole_eV": "How far joining raises the film's levels against the substrate's, from where a common vacuum level puts them."}, "search": ["the learned potential PET-MAD, with D3's dispersion, relaxed 32 placings, and has a work of separation of 2.73 J/m² for this one", "Si₃N₄ ends, before relaxing and in one cell of its face, in Si, N₃ at 0.6 Å, Si at 1.1 Å, Si at 1.5 Å", "Ru₂Si ends, before relaxing and in one cell of its face, in RuSi, Ru at 1.1 Å, Ru at 1.6 Å, RuSi at 2.6 Å"], "other_endings": [], "bonding": "shortest distance across 1.84 Å (Si–N, the film's atom first); contacts within 1.17 times their covalent radii and 0.7 Å of both atoms' shortest: Si–N 1.1 per nm² at 1.84 Å, Ru–N 6.8 per nm² at 2.09–2.41 Å, Ru–Si 5.7 per nm² at 2.29–2.89 Å, Si–Si 1.1 per nm² at 2.39 Å", "structure": {"cell_A": [[2.903, 7.597, 0.0], [-8.708, 7.597, 0.0], [0.0, 0.0, 46.08]], "symbols": "Si N N N Si Si N N Si Si N N N Si Si N N N Si Si N N Si Si N N N Si Si N N N Si Si N N Si Si N N N Si Si N N N Si Si N N Si Si N N N Si Si N N N Si Si N N Si Si N N N Si Si N N N Si Si N N Si Si N N N Si Si N N N Si Si N N Si Si N N N Si Si N N N Si Si N N Si Si N N N Si Si N N N Si Si N N Si Si N N N Si Si N N N Si Si N N Si Si N N N Si Si N N N Si Si N N Si Si N N N Si Si N N N Si Si N N Si Si N N N Si Ru Si Ru Ru Si Ru Ru Si Ru Ru Si Ru Ru Si Ru Ru Si Ru Ru Si Ru Ru Si Ru Ru Si Ru Ru Si Ru Ru Si Ru Ru Si Ru Ru Si Ru Ru Si Ru Ru Si Ru Ru Si Ru Ru Si Ru Ru Si Ru Ru Si Ru Ru Si Ru Ru Si Ru Ru Si Ru Ru Si Ru Ru Si Ru Ru Si Ru Ru Si Ru Ru Si Ru Ru Si Ru Ru Si Ru Ru Si Ru Ru Si Ru Ru Si Ru", "substrate_atoms": 168, "positions_from_the_learned_potential_A": [[-7.98, 7.37, 6.95], [-3.63, 11.39, 6.78], [-6.53, 6.57, 6.89], [-5.08, 8.99, 7.08], [-3.63, 9.93, 7.48], [-3.63, 12.61, 7.85], [-5.08, 12.87, 8.8], [-3.63, 9.95, 9.24], [-5.08, 10.01, 10.18], [-5.08, 13.0, 10.54], [-6.53, 6.23, 10.98], [-5.08, 8.61, 11.2], [-5.08, 11.4, 11.2], [-3.63, 7.81, 11.69], [-5.08, 11.18, 12.93], [-6.53, 7.6, 13.41], [-3.63, 10.37, 13.43], [-5.08, 12.77, 13.63], [-6.53, 6.0, 14.08], [-3.63, 8.97, 14.45], [-5.08, 9.0, 15.4], [-6.53, 6.19, 15.8], [-5.08, 13.82, 16.75], [-5.08, 9.19, 17.12], [-3.63, 10.03, 17.57], [-5.08, 12.42, 17.77], [-5.08, 7.6, 17.79], [-3.63, 11.61, 18.27], [-7.98, 7.38, 19.51], [-3.63, 11.41, 19.98], [-6.53, 6.58, 20.03], [-5.08, 8.97, 20.2], [-3.63, 9.81, 20.62], [-3.62, 12.77, 21.04], [-5.09, 12.77, 21.98], [-3.63, 10.02, 22.34], [-5.07, 10.01, 23.31], [-5.06, 12.86, 23.7], [-6.53, 6.13, 24.06], [-5.06, 8.53, 24.18], [-5.05, 11.31, 24.49], [-3.61, 7.87, 24.85], [-5.08, 7.37, 6.95], [-3.63, 3.79, 6.78], [-3.63, 6.57, 6.89], [-2.18, 8.99, 7.08], [-0.73, 9.93, 7.48], [-3.63, 5.01, 7.85], [-5.08, 5.27, 8.8], [-0.73, 9.95, 9.24], [-2.18, 10.01, 10.18], [-5.08, 5.4, 10.54], [-3.63, 6.23, 10.98], [-2.18, 8.61, 11.2], [-2.18, 11.4, 11.2], [-0.73, 7.81, 11.69], [-2.18, 11.18, 12.93], [-3.63, 7.6, 13.41], [-0.73, 10.37, 13.43], [-5.08, 5.17, 13.63], [-3.63, 6.0, 14.08], [-0.73, 8.97, 14.45], [-2.18, 9.0, 15.4], [-3.63, 6.19, 15.8], [-5.08, 6.22, 16.75], [-2.18, 9.19, 17.12], [-0.73, 10.03, 17.57], [-5.08, 4.82, 17.77], [-2.18, 7.6, 17.79], [-3.63, 4.01, 18.27], [-5.08, 7.38, 19.51], [-3.62, 3.8, 19.98], [-3.63, 6.58, 20.02], [-2.17, 8.97, 20.21], [-0.71, 9.8, 20.64], [-3.62, 5.17, 21.04], [-5.06, 5.19, 21.98], [-0.68, 9.98, 22.36], [-2.16, 10.05, 23.23], [-5.07, 5.29, 23.72], [-3.62, 6.15, 24.23], [-2.17, 8.66, 24.27], [-2.16, 11.32, 24.34], [-0.77, 7.78, 24.89], [0.72, 7.37, 6.95], [-6.53, 11.39, 6.78], [2.18, 6.57, 6.89], [-7.98, 8.99, 7.08], [-6.53, 9.93, 7.48], [-6.53, 12.61, 7.85], [0.73, 5.27, 8.8], [-6.53, 9.95, 9.24], [0.73, 2.41, 10.18], [0.72, 5.4, 10.54], [2.18, 6.23, 10.98], [-7.98, 8.61, 11.2], [0.73, 3.8, 11.2], [-6.53, 7.81, 11.69], [0.73, 3.58, 12.93], [2.18, 7.6, 13.41], [-6.53, 10.37, 13.43], [0.73, 5.17, 13.63], [2.18, 6.0, 14.08], [-6.53, 8.97, 14.45], [-7.98, 9.0, 15.4], [2.18, 6.19, 15.8], [0.73, 6.22, 16.75], [-7.98, 9.19, 17.12], [-6.53, 10.03, 17.57], [0.73, 4.82, 17.77], [-7.98, 7.6, 17.79], [-6.53, 11.61, 18.27], [0.73, 7.38, 19.51], [-6.53, 11.39, 19.98], [2.18, 6.58, 20.0], [-7.98, 8.96, 20.22], [-6.53, 9.8, 20.65], [-6.53, 12.77, 21.01], [0.71, 5.25, 21.93], [-6.53, 10.0, 22.38], [0.73, 2.46, 23.33], [0.68, 5.31, 23.63], [2.16, 6.05, 24.2], [-7.98, 8.54, 24.22], [0.74, 3.79, 24.34], [-6.5, 7.72, 24.67], [-2.18, 7.37, 6.95], [-0.72, 3.79, 6.78], [-0.73, 6.57, 6.89], [0.73, 8.99, 7.08], [-0.73, 2.33, 7.48], [-0.73, 5.01, 7.85], [-2.18, 5.27, 8.8], [-0.73, 2.35, 9.24], [-2.18, 2.41, 10.18], [-2.18, 5.4, 10.54], [-0.73, 6.23, 10.98], [0.73, 8.61, 11.2], [-2.18, 3.8, 11.2], [2.18, 7.81, 11.69], [-2.18, 3.58, 12.93], [-0.73, 7.6, 13.41], [-0.73, 2.78, 13.43], [-2.18, 5.17, 13.63], [-0.73, 6.0, 14.08], [-0.73, 1.38, 14.45], [0.73, 9.0, 15.4], [-0.73, 6.19, 15.8], [-2.18, 6.22, 16.75], [0.73, 9.19, 17.12], [-0.73, 2.43, 17.57], [-2.18, 4.82, 17.77], [0.73, 7.6, 17.79], [-0.73, 4.01, 18.27], [-2.18, 7.38, 19.51], [-0.73, 3.8, 19.99], [-0.73, 6.58, 20.0], [0.74, 8.96, 20.2], [-0.73, 2.21, 20.67], [-0.75, 5.18, 21.02], [-2.18, 5.19, 22.02], [-0.73, 2.4, 22.4], [-2.17, 2.41, 23.39], [-2.19, 5.25, 23.78], [-0.74, 6.15, 24.21], [0.73, 8.48, 24.27], [-2.21, 3.71, 24.51], [2.19, 7.67, 24.74], [-0.09, 7.4, 39.3], [2.24, 6.51, 39.19], [-1.9, 5.9, 38.6], [0.73, 4.91, 38.08], [0.31, 7.23, 37.07], [-5.65, 13.81, 36.95], [-1.12, 5.6, 36.05], [1.65, 4.57, 35.82], [1.28, 6.88, 34.95], [-4.9, 13.53, 34.38], [-0.87, 5.49, 33.57], [1.42, 4.65, 33.37], [0.52, 7.13, 32.38], [-5.9, 13.9, 32.18], [-1.87, 5.85, 31.38], [0.66, 4.91, 30.68], [0.17, 7.2, 29.92], [-5.61, 13.74, 29.77], [-1.36, 5.66, 28.67], [-6.88, 12.09, 28.5], [1.28, 6.81, 27.71], [-4.94, 13.29, 27.24], [-0.52, 5.38, 26.54], [1.71, 4.51, 26.03], [-1.55, 3.6, 39.3], [0.79, 2.71, 39.19], [-0.45, 9.69, 38.6], [-0.72, 1.11, 38.08], [-1.14, 3.44, 37.07], [-7.1, 10.01, 36.95], [0.33, 9.4, 36.05], [0.2, 0.77, 35.82], [-0.17, 3.08, 34.95], [-6.35, 9.73, 34.38], [0.58, 9.29, 33.57], [-0.03, 0.86, 33.37], [-0.93, 3.34, 32.38], [-7.35, 10.1, 32.18], [-0.42, 9.65, 31.38], [-0.79, 1.11, 30.86], [-1.25, 3.55, 29.97], [-7.01, 9.98, 29.79], [0.42, 9.4, 28.85], [0.1, 0.79, 28.76], [-0.12, 3.13, 27.79], [-6.27, 9.93, 27.27], [-1.66, 1.47, 26.71], [-8.03, 8.22, 26.49], [-3.72, 13.09, 39.3], [-4.29, 4.61, 39.19], [-5.53, 11.59, 38.6], [-2.9, 10.61, 38.08], [-3.32, 12.93, 37.07], [-3.48, 4.31, 36.95], [-4.75, 11.3, 36.05], [-1.98, 10.26, 35.82], [-5.25, 4.98, 34.95], [-2.72, 4.03, 34.38], [-4.5, 11.19, 33.57], [-2.21, 10.35, 33.37], [-3.11, 12.83, 32.38], [-3.72, 4.4, 32.18], [-5.5, 11.55, 31.38], [-2.92, 10.6, 30.79], [-3.27, 12.94, 29.93], [-3.55, 4.28, 29.73], [-4.63, 11.21, 28.87], [-1.87, 10.16, 28.48], [-5.32, 4.83, 27.63], [-2.44, 3.76, 26.63], [-4.4, 11.12, 26.22], [-2.18, 10.24, 26.06], [-5.17, 9.29, 39.3], [-2.84, 8.41, 39.19], [-6.98, 7.79, 38.6], [-4.35, 6.81, 38.08], [-4.77, 9.13, 37.07], [-2.02, 8.11, 36.95], [-6.2, 7.5, 36.05], [-3.43, 6.47, 35.82], [-3.8, 8.78, 34.95], [-1.27, 7.83, 34.38], [-5.95, 7.39, 33.57], [-3.66, 6.55, 33.37], [-4.56, 9.03, 32.38], [-2.27, 8.2, 32.18], [-6.95, 7.75, 31.38], [-4.44, 6.81, 30.84], [-4.72, 9.03, 29.92], [-2.08, 8.13, 29.8], [-6.32, 7.52, 28.79], [-3.6, 6.52, 28.71], [-3.84, 8.76, 27.61], [-1.13, 7.95, 27.12], [-5.47, 7.08, 26.76], [-3.14, 6.26, 26.42]], "relaxed_positions_A": [[-7.98, 7.37, 6.95], [-3.63, 11.39, 6.78], [-6.53, 6.57, 6.89], [-5.08, 8.99, 7.08], [-3.63, 9.93, 7.48], [-3.63, 12.61, 7.85], [-5.08, 12.87, 8.8], [-3.63, 9.95, 9.24], [-5.08, 10.01, 10.18], [-5.08, 13.0, 10.54], [-6.53, 6.23, 10.98], [-5.08, 8.61, 11.2], [-5.08, 11.4, 11.2], [-3.63, 7.81, 11.69], [-5.08, 11.18, 12.93], [-6.53, 7.6, 13.41], [-3.63, 10.37, 13.43], [-5.08, 12.77, 13.63], [-6.53, 6.0, 14.08], [-3.63, 8.97, 14.45], [-5.08, 9.0, 15.4], [-6.53, 6.19, 15.8], [-5.08, 13.82, 16.75], [-5.08, 9.19, 17.12], [-3.63, 10.03, 17.57], [-5.08, 12.42, 17.77], [-5.08, 7.6, 17.79], [-3.63, 11.61, 18.27], [-7.98, 7.38, 19.51], [-3.62, 11.4, 19.98], [-6.53, 6.58, 20.01], [-5.07, 8.97, 20.19], [-3.62, 9.81, 20.63], [-3.61, 12.77, 21.04], [-5.09, 12.77, 21.98], [-3.61, 10.01, 22.34], [-5.05, 10.01, 23.31], [-5.05, 12.87, 23.71], [-6.53, 6.15, 24.06], [-5.04, 8.54, 24.2], [-5.0, 11.31, 24.46], [-3.59, 7.87, 24.91], [-5.08, 7.37, 6.95], [-3.63, 3.79, 6.78], [-3.63, 6.57, 6.89], [-2.18, 8.99, 7.08], [-0.73, 9.93, 7.48], [-3.63, 5.01, 7.85], [-5.08, 5.27, 8.8], [-0.73, 9.95, 9.24], [-2.18, 10.01, 10.18], [-5.08, 5.4, 10.54], [-3.63, 6.23, 10.98], [-2.18, 8.61, 11.2], [-2.18, 11.4, 11.2], [-0.73, 7.81, 11.69], [-2.18, 11.18, 12.93], [-3.63, 7.6, 13.41], [-0.73, 10.37, 13.43], [-5.08, 5.17, 13.63], [-3.63, 6.0, 14.08], [-0.73, 8.97, 14.45], [-2.18, 9.0, 15.4], [-3.63, 6.19, 15.8], [-5.08, 6.22, 16.75], [-2.18, 9.19, 17.12], [-0.73, 10.03, 17.57], [-5.08, 4.82, 17.77], [-2.18, 7.6, 17.79], [-3.63, 4.01, 18.27], [-5.08, 7.38, 19.51], [-3.62, 3.8, 19.98], [-3.62, 6.57, 20.01], [-2.16, 8.97, 20.19], [-0.7, 9.8, 20.65], [-3.62, 5.17, 21.04], [-5.06, 5.2, 21.98], [-0.67, 9.97, 22.37], [-2.15, 10.07, 23.26], [-5.05, 5.3, 23.73], [-3.6, 6.18, 24.23], [-2.17, 8.68, 24.31], [-2.13, 11.35, 24.35], [-0.77, 7.78, 24.91], [0.72, 7.37, 6.95], [-6.53, 11.39, 6.78], [2.18, 6.57, 6.89], [-7.98, 8.99, 7.08], [-6.53, 9.93, 7.48], [-6.53, 12.61, 7.85], [0.73, 5.27, 8.8], [-6.53, 9.95, 9.24], [0.73, 2.41, 10.18], [0.72, 5.4, 10.54], [2.18, 6.23, 10.98], [-7.98, 8.61, 11.2], [0.73, 3.8, 11.2], [-6.53, 7.81, 11.69], [0.73, 3.58, 12.93], [2.18, 7.6, 13.41], [-6.53, 10.37, 13.43], [0.73, 5.17, 13.63], [2.18, 6.0, 14.08], [-6.53, 8.97, 14.45], [-7.98, 9.0, 15.4], [2.18, 6.19, 15.8], [0.73, 6.22, 16.75], [-7.98, 9.19, 17.12], [-6.53, 10.03, 17.57], [0.73, 4.82, 17.77], [-7.98, 7.6, 17.79], [-6.53, 11.61, 18.27], [0.73, 7.38, 19.51], [-6.53, 11.39, 19.98], [2.18, 6.57, 20.0], [-7.98, 8.96, 20.22], [-6.52, 9.8, 20.66], [-6.53, 12.76, 21.01], [0.72, 5.23, 21.93], [-6.51, 10.02, 22.38], [0.76, 2.49, 23.36], [0.69, 5.34, 23.64], [2.18, 6.09, 24.19], [-7.94, 8.58, 24.27], [0.77, 3.83, 24.37], [-6.47, 7.73, 24.71], [-2.18, 7.37, 6.95], [-0.72, 3.79, 6.78], [-0.73, 6.57, 6.89], [0.73, 8.99, 7.08], [-0.73, 2.33, 7.48], [-0.73, 5.01, 7.85], [-2.18, 5.27, 8.8], [-0.73, 2.35, 9.24], [-2.18, 2.41, 10.18], [-2.18, 5.4, 10.54], [-0.73, 6.23, 10.98], [0.73, 8.61, 11.2], [-2.18, 3.8, 11.2], [2.18, 7.81, 11.69], [-2.18, 3.58, 12.93], [-0.73, 7.6, 13.41], [-0.73, 2.78, 13.43], [-2.18, 5.17, 13.63], [-0.73, 6.0, 14.08], [-0.73, 1.38, 14.45], [0.73, 9.0, 15.4], [-0.73, 6.19, 15.8], [-2.18, 6.22, 16.75], [0.73, 9.19, 17.12], [-0.73, 2.43, 17.57], [-2.18, 4.82, 17.77], [0.73, 7.6, 17.79], [-0.73, 4.01, 18.27], [-2.18, 7.38, 19.51], [-0.73, 3.79, 19.99], [-0.73, 6.57, 20.0], [0.75, 8.96, 20.21], [-0.72, 2.21, 20.68], [-0.74, 5.18, 21.02], [-2.18, 5.19, 22.01], [-0.71, 2.4, 22.41], [-2.15, 2.41, 23.39], [-2.17, 5.29, 23.76], [-0.73, 6.2, 24.13], [0.75, 8.5, 24.3], [-2.18, 3.73, 24.5], [2.23, 7.71, 24.75], [-0.21, 7.41, 39.38], [2.12, 6.52, 39.27], [-2.02, 5.91, 38.67], [0.61, 4.93, 38.16], [0.19, 7.25, 37.15], [-5.77, 13.83, 37.02], [-1.24, 5.62, 36.13], [1.53, 4.58, 35.89], [1.16, 6.89, 35.02], [-5.02, 13.55, 34.46], [-0.99, 5.5, 33.65], [1.3, 4.67, 33.45], [0.4, 7.15, 32.46], [-6.02, 13.91, 32.26], [-1.99, 5.87, 31.45], [0.55, 4.95, 30.76], [-0.03, 7.27, 30.05], [-5.61, 13.72, 29.87], [-1.48, 5.67, 28.77], [-7.0, 12.08, 28.66], [1.21, 6.79, 27.95], [-5.04, 13.27, 27.31], [-0.55, 5.43, 26.68], [1.59, 4.53, 26.17], [-1.67, 3.61, 39.38], [0.67, 2.73, 39.27], [-0.57, 9.71, 38.67], [-0.84, 1.13, 38.16], [-1.26, 3.45, 37.15], [-7.22, 10.03, 37.02], [0.21, 9.42, 36.13], [0.08, 0.78, 35.89], [-0.29, 3.09, 35.02], [-6.47, 9.75, 34.46], [0.46, 9.3, 33.65], [-0.15, 0.87, 33.45], [-1.05, 3.35, 32.46], [-7.47, 10.11, 32.26], [-0.54, 9.67, 31.45], [-0.94, 1.13, 30.92], [-1.37, 3.56, 30.04], [-7.11, 9.96, 29.87], [0.28, 9.42, 28.89], [0.04, 0.78, 28.86], [-0.26, 3.11, 27.87], [-6.37, 9.96, 27.34], [-1.75, 1.4, 26.78], [-8.13, 8.2, 26.59], [-3.84, 13.11, 39.38], [-4.41, 4.62, 39.27], [-5.65, 11.61, 38.67], [-3.02, 10.63, 38.16], [-3.44, 12.95, 37.15], [-3.59, 4.33, 37.02], [-4.87, 11.31, 36.13], [-2.1, 10.28, 35.89], [-5.37, 4.99, 35.02], [-2.84, 4.05, 34.46], [-4.62, 11.2, 33.65], [-2.33, 10.37, 33.45], [-3.23, 12.85, 32.46], [-3.84, 4.41, 32.26], [-5.62, 11.57, 31.45], [-3.06, 10.61, 30.86], [-3.31, 12.93, 29.99], [-3.68, 4.3, 29.82], [-4.72, 11.2, 28.91], [-2.0, 10.17, 28.54], [-5.45, 4.84, 27.7], [-2.43, 3.8, 26.57], [-4.47, 11.11, 26.21], [-2.24, 10.25, 26.13], [-5.29, 9.31, 39.38], [-2.96, 8.42, 39.27], [-7.1, 7.81, 38.67], [-4.47, 6.83, 38.16], [-4.89, 9.15, 37.15], [-2.14, 8.13, 37.02], [-6.32, 7.52, 36.13], [-3.55, 6.48, 35.89], [-3.92, 8.79, 35.02], [-1.39, 7.85, 34.46], [-6.07, 7.4, 33.65], [-3.78, 6.57, 33.45], [-4.68, 9.05, 32.46], [-2.39, 8.21, 32.26], [-7.07, 7.77, 31.45], [-4.54, 6.82, 30.92], [-4.82, 9.04, 29.98], [-2.25, 8.14, 29.84], [-6.36, 7.52, 28.86], [-3.77, 6.52, 28.72], [-3.93, 8.8, 27.62], [-1.12, 7.87, 27.18], [-5.51, 7.06, 26.8], [-3.16, 6.23, 26.47]], "largest_force_eV_per_A": 0.074}, "notes_on_the_results": {"warnings": ["The slab of Si₃N₄ carries a field, by which its levels are put 0.27 eV higher at the interface than in its middle. The values are less sure for that.", "Alone, the slab of Si₃N₄ has states deep in its gap, as a face that isn't fully reconstructed does. Its bare levels, the dipole and the work may therefore be far from a real surface's, and so may the line-up where the crystals hardly bond."]}, "run_times": ["structure search with the learned potential PET-MAD and D3 (264 atoms): 919 s on 16 vCPUs (AMD EPYC).", "r²SCAN+rVV10 potentials and edges of a bulk crystal in our DFT code (14 atoms): 7 s on 16 vCPUs (AMD EPYC).", "HSE06 band edges of a bulk crystal in our DFT code (14 atoms): 12 s on 16 vCPUs (AMD EPYC).", "r²SCAN+rVV10 relaxation of a slab in our DFT code, 3 runs (96 to 264 atoms): 151 to 660 s each on 16 vCPUs (AMD EPYC, Intel Xeon).", "r²SCAN+rVV10 single point of a slab in our DFT code (264 atoms): 288 s on 60 vCPUs (AMD EPYC).", "r²SCAN+rVV10 single point of a slab in our DFT code, 2 runs (96 to 168 atoms): 164 to 185 s each on 16 vCPUs (AMD EPYC)."]}